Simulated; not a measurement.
{"property": "segregation of a dopant, solute or vacancy to a planar fault", "host": "ZnO", "host_structure": "wurtzite", "fault": "inversion domain boundary of the type IDB* on (1 0 -1 0)", "guest": "Co on a site of Zn, neutral", "series": ["Guests on sites of Zn at the inversion domain boundary of the type IDB* on (1 0 -1 0) in wurtzite ZnO"], "definition": "A segregation energy is that of the cell with the guest at a site, less that with it at the reference, 7.5 Å from the fault's middle. A negative one means that the fault binds the guest. The two elements change places across the boundary, and one side is shifted by c/2, so that as built no like atoms bond. The record is for this charge alone, which needn't be the stable one.", "method": "r²SCAN, with plane waves and PAW, in a fixed periodic cell of 288 sites, in which the faults lie 17 Å apart and the guest 9.7 Å from its images. The learned potential PET-MAD, which knows no charge, relaxed 24 starts, with the guest or its neighbours pushed off each site. r²SCAN relaxed every atom, from each ideal site, shaken and without symmetry. The plane waves faded out smoothly about a cutoff of 540 eV, with Gaussian smearing of 0.01 eV, and energies are taken to zero width. The k-mesh was 2×2×1, shifted off Γ. The DFT code's search for lower electronic states ran on each final structure, and included magnetic ones. HSE06 and PBEsol repeated the main sites as single points on r²SCAN's structures, at 510 and 510 eV. The structures were scaled by 0.999 for PBEsol, which brings the pure host to that functional's own volume. There is no spin–orbit coupling, and no vibration or temperature. Neighbours are listed out to 2.40 Å, or to 1.22 times the nearest one's distance if that is more.", "known_errors": "No segregation energy has been checked against a measurement. Wider or longer cells moved ten guests' energies by 0.003 eV (3%) on average, and at most by 0.019. A search with about three times the starts, and harder shakes, changed one of 32 cases drawn at random by over 0.01 eV: an interstitial H, by 0.08. None of those guests had a lone pair.", "segregation_energy_on_the_site_nearest_the_fault's_middle_eV": {"r2SCAN": -0.009, "HSE06": 0.0, "PBEsol": -0.021}, "agreement": "A method is within 0.01 of zero, so the sign is unsure. They span 0.021, or 210% of their mean size.", "sites": [{"height_ang": -0.99, "segregation_energy_eV": {"r2SCAN": -0.009, "HSE06": 0.0, "PBEsol": -0.021}, "r2SCAN": {"without_the_guest": {"neighbours_ang": "2 O at 1.951, 1 O at 1.969, 1 O at 2.029", "bader_charge_e": 1.29}, "neighbours_ang": "2 O at 1.958, 1 O at 1.974, 1 O at 2.020", "move_off_the_site_ang": 0.01, "bader_charge_e": 1.28, "moment_muB": 2.61, "gap_on_a_mesh_that_misses_the_band_edges_eV": 0.93}}, {"height_ang": -1.89, "segregation_energy_eV": {"r2SCAN": 0.005, "HSE06": 0.004, "PBEsol": 0.001}, "r2SCAN": {"without_the_guest": {"neighbours_ang": "2 O at 1.952, 2 O at 1.980", "bader_charge_e": 1.3}, "neighbours_ang": "2 O at 1.957, 1 O at 1.980, 1 O at 1.985", "move_off_the_site_ang": 0.01, "bader_charge_e": 1.28, "moment_muB": 2.61, "gap_on_a_mesh_that_misses_the_band_edges_eV": 0.82}}, {"height_ang": -3.77, "segregation_energy_eV": {"r2SCAN": 0.0}, "r2SCAN": {"without_the_guest": {"neighbours_ang": "2 O at 1.969, 2 O at 1.976", "bader_charge_e": 1.29}, "neighbours_ang": "2 O at 1.972, 2 O at 1.980", "move_off_the_site_ang": 0.01, "bader_charge_e": 1.28, "moment_muB": 2.61, "gap_on_a_mesh_that_misses_the_band_edges_eV": 0.95}}, {"height_ang": -4.7, "segregation_energy_eV": {"r2SCAN": 0.0}, "r2SCAN": {"without_the_guest": {"neighbours_ang": "3 O at 1.970, 1 O at 1.979", "bader_charge_e": 1.29}, "neighbours_ang": "3 O at 1.972, 1 O at 1.986", "move_off_the_site_ang": 0.01, "bader_charge_e": 1.28, "moment_muB": 2.61, "gap_on_a_mesh_that_misses_the_band_edges_eV": 0.92}}, {"height_ang": -6.57, "segregation_energy_eV": {"r2SCAN": 0.0}, "r2SCAN": {"without_the_guest": {"neighbours_ang": "3 O at 1.970, 1 O at 1.978", "bader_charge_e": 1.29}, "neighbours_ang": "3 O at 1.973, 1 O at 1.985", "move_off_the_site_ang": 0.01, "bader_charge_e": 1.28, "moment_muB": 2.61, "gap_on_a_mesh_that_misses_the_band_edges_eV": 0.93}}, {"height_ang": -7.5, "role": "the reference", "stands_at_eV": 0.0, "r2SCAN": {"without_the_guest": {"neighbours_ang": "3 O at 1.970, 1 O at 1.979", "bader_charge_e": 1.29}, "neighbours_ang": "3 O at 1.973, 1 O at 1.985", "move_off_the_site_ang": 0.01, "bader_charge_e": 1.28, "moment_muB": 2.61, "gap_on_a_mesh_that_misses_the_band_edges_eV": 0.93}}], "relaxation_volume_at_the_reference_from_the_cell's_pressure_r2SCAN_ang3": 0.0, "clean_fault_r2SCAN": {"energy_mJ_per_m2": 167, "expansion_along_the_normal_ang": 0.059, "volume_for_each_site_ang3": 11.85}, "perfect_crystal_r2SCAN": {"space_group": "P6_3mc (186)", "unstrained_cell_to_which_the_indices_refer": {"a_ang": 3.236, "b_ang": 3.236, "c_ang": 5.212, "alpha": 90.0, "beta": 90.0, "gamma": 120.0}, "bulk_modulus_at_fixed_shape_and_sites_GPa": 150, "unstrained_gap_eV": 1.26}, "structures_r2SCAN": {"about": "The atoms are those nearest the guest, in Å from it, with z along the fault's normal.", "cell_ang": [[9.707, 0.0, 0.0], [0.0, 10.423, 0.0], [0.0, 0.0, 33.743]], "at_a_height_of_-0.99_ang": ["Co 0.000 0.000 0.000", "O -1.617 0.614 -0.918", "O 1.617 0.614 -0.918", "O 0.000 0.040 1.973", "O 0.000 -2.020 0.024", "Zn 0.000 -1.984 1.992", "Zn -1.617 2.590 -0.897", "Zn 1.617 2.590 -0.896", "O 0.000 3.195 0.014", "Zn -1.616 -2.618 -0.896", "Zn 1.616 -2.619 -0.896", "Zn -1.617 -0.027 -2.785", "Zn 1.617 -0.027 -2.785", "Zn 3.233 0.013 -0.003", "Zn -3.233 0.013 -0.003", "Zn -1.616 0.653 2.879", "Zn 1.617 0.653 2.879"], "at_the_reference": ["Co 0.000 0.000 0.000", "O 1.621 0.624 0.935", "O -1.621 0.624 0.935", "O 0.000 0.623 -1.873", "O 0.000 -1.985 -0.002", "Zn 1.619 2.600 0.931", "Zn -1.619 2.600 0.931", "Zn 0.000 2.601 -1.871", "Zn 1.617 -2.611 0.930", "Zn -1.617 -2.611 0.930", "Zn 0.000 -2.610 -1.870", "O 0.000 3.227 -0.002", "Zn 1.618 -0.006 -2.801", "Zn 3.235 -0.005 0.000", "Zn -1.618 -0.006 -2.801", "Zn -3.236 -0.005 0.000", "Zn 1.618 -0.004 2.803", "Zn -1.618 -0.004 2.803"]}, "run_times": ["r²SCAN relaxation of the perfect crystal, in the DFT code (4 atoms): 13 s on 8 vCPUs (AMD EPYC).", "a search of a boundary's structures on the learned potential PET-MAD (48 atoms): 48 s on 16 vCPUs (Intel Xeon).", "r²SCAN relaxation of a fault, with single points of it and of the perfect crystal, in the DFT code (48 atoms): 242 s on 16 vCPUs (AMD EPYC).", "a search of a guest's sites and forms on the learned potential PET-MAD (288 atoms): 151 s on 16 vCPUs (AMD EPYC).", "r²SCAN runs of the wide cell without a guest, in the DFT code, 2 runs (288 atoms): 43 to 182 s each on 16 vCPUs (AMD EPYC, Intel Xeon).", "r²SCAN relaxation and single point of a guest at one site, in the DFT code, 6 runs (288 atoms): 1,765 to 3,150 s each on 16 vCPUs (AMD EPYC, Intel Xeon).", "HSE06 single points on r²SCAN's structures, in the DFT code (288 atoms): 213 s on one H100.", "PBEsol search for the perfect crystal's volume, in the DFT code (4 atoms): 4 s on 8 vCPUs (AMD EPYC).", "PBEsol single points on r²SCAN's structures, in the DFT code, 3 runs (288 atoms): 664 to 1,444 s each on 16 vCPUs (AMD EPYC, Intel Xeon)."]}